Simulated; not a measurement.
{"material": "amorphous Si₇₉Sr₂₁ oxynitride with 23% N", "family": "silicate, aluminate and oxynitride glasses", "design": {"Al": 0, "Mg": 0, "Sr": 21, "La": 0, "Y": 0, "Sc": 0, "Ta": 0, "Ti": 0, "nitrogen": 23}, "nominal_atomic_percent": {"Si": 30.32, "Sr": 8.06, "O": 47.45, "N": 14.17}, "method": "One small cell of this glass, which a learned potential quenched from the melt. r²SCAN in the DFT code relaxed the atoms without spin, in a cell whose volume the potential had set, and HSE06 was run on the result. A gap lies between a cell's highest filled and lowest empty levels at Γ, so tail and defect states count. The formation energy is from the elements' crystals and O₂ and N₂ molecules, with no correction. The quench is many orders of magnitude faster than any real melt's, and the glass has no hydrogen or pores, so a deposited film may be denser or lighter. This composition may crystallise, unmix or lose nitrogen when it is really melted.", "check_against_measurements": "None of these values has been checked against measurements.", "atoms_in_the_cell": {"N": 12, "O": 39, "Si": 25, "Sr": 7}, "shows_crystalline_order": false, "formation_energy_ev_per_atom": -2.524, "r2scan_gap_ev": 3.64, "hse06_gap_ev": 4.556, "relaxation": {"converged": true, "steps": 7, "energy_change_ev": -0.128, "largest_force_left_ev_per_angstrom": 0.042}, "structure_from_the_learned_potential": {"cubic_cell_side_angstrom": 10.508, "positions_angstrom": {"N": [[10.163, 2.341, 3.339], [0.416, 8.584, 9.145], [7.405, 10.42, 1.682], [8.244, 10.04, 9.381], [5.882, 9.88, 5.861], [0.892, 0.433, 0.115], [1.129, 8.578, 1.455], [8.071, 0.84, 4.49], [5.702, 4.297, 0.397], [3.876, 6.832, 6.412], [8.823, 8.127, 0.774], [6.393, 5.502, 5.53]], "O": [[9.786, 9.965, 7.099], [1.971, 7.672, 4.4], [3.88, 2.37, 10.318], [0.684, 4.837, 2.95], [1.284, 2.965, 9.821], [1.174, 7.614, 6.786], [1.97, 2.73, 1.84], [1.151, 1.134, 7.938], [9.393, 1.9, 9.262], [5.756, 2.018, 5.644], [10.068, 1.881, 6.053], [2.178, 3.12, 4.331], [7.857, 5.205, 8.332], [2.955, 8.968, 10.153], [4.649, 5.513, 8.808], [9.032, 5.92, 6.013], [5.1, 7.616, 4.196], [8.416, 5.27, 3.563], [1.357, 0.05, 5.46], [10.055, 7.034, 2.873], [9.676, 9.611, 2.986], [7.4, 8.809, 3.888], [9.258, 4.883, 1.174], [2.984, 4.733, 0.434], [5.602, 1.817, 1.66], [5.142, 10.106, 3.257], [1.768, 5.322, 5.733], [7.5, 1.243, 7.325], [3.923, 5.194, 4.346], [6.723, 1.957, 9.766], [4.402, 6.902, 0.536], [4.803, 9.991, 0.691], [2.447, 6.654, 8.752], [4.701, 8.135, 8.694], [10.416, 5.967, 8.353], [6.354, 8.364, 0.007], [8.272, 3.456, 5.282], [8.687, 7.775, 7.811], [3.614, 3.461, 6.493]], "Si": [[5.463, 2.655, 0.251], [8.125, 10.136, 3.251], [5.823, 9.074, 4.416], [7.698, 9.245, 0.344], [0.565, 1.527, 9.433], [7.94, 1.144, 8.876], [9.415, 9.103, 8.48], [0.373, 0.604, 6.593], [0.991, 7.187, 8.366], [9.689, 5.466, 2.587], [10.047, 8.333, 1.84], [2.521, 3.148, 0.336], [8.941, 6.133, 7.651], [5.684, 0.186, 1.828], [2.256, 6.903, 5.753], [3.949, 6.845, 8.103], [2.915, 4.235, 5.301], [4.981, 6.263, 5.147], [7.918, 5.049, 5.096], [4.603, 8.534, 10.326], [6.782, 0.805, 5.822], [1.387, 9.321, 10.452], [1.054, 3.249, 3.141], [4.462, 5.332, 10.458], [9.175, 2.186, 4.73]], "Sr": [[3.634, 1.041, 6.109], [8.687, 2.509, 1.211], [6.018, 3.738, 7.337], [7.504, 6.083, 0.02], [2.555, 6.695, 2.341], [1.456, 0.187, 2.801], [9.907, 8.196, 5.156]]}}, "structure_relaxed_by_dft": {"cubic_cell_side_angstrom": 10.508, "positions_angstrom": {"N": [[10.14, 2.363, 3.327], [0.428, 8.559, 9.159], [7.41, 10.396, 1.686], [8.269, 10.019, 9.393], [5.852, 9.873, 5.869], [0.907, 0.425, 0.085], [1.134, 8.589, 1.459], [8.029, 0.852, 4.497], [5.705, 4.261, 0.356], [3.879, 6.799, 6.409], [8.833, 8.105, 0.78], [6.397, 5.508, 5.525]], "O": [[9.807, 9.971, 7.11], [2.008, 7.703, 4.397], [3.85, 2.339, 10.331], [0.684, 4.854, 2.937], [1.263, 2.978, 9.808], [1.21, 7.626, 6.783], [1.931, 2.749, 1.826], [1.148, 1.155, 7.919], [9.375, 1.904, 9.276], [5.728, 2.016, 5.723], [10.037, 1.884, 6.047], [2.166, 3.131, 4.318], [7.868, 5.214, 8.324], [2.963, 8.937, 10.167], [4.677, 5.54, 8.804], [9.047, 5.913, 6.005], [5.106, 7.611, 4.191], [8.411, 5.287, 3.555], [1.352, 0.065, 5.455], [10.069, 7.04, 2.881], [9.675, 9.61, 2.995], [7.408, 8.81, 3.914], [9.242, 4.891, 1.181], [2.988, 4.727, 0.408], [5.598, 1.799, 1.67], [5.172, 10.087, 3.252], [1.748, 5.337, 5.681], [7.507, 1.208, 7.334], [3.918, 5.212, 4.336], [6.709, 1.907, 9.783], [4.44, 6.886, 0.539], [4.792, 9.997, 0.685], [2.468, 6.669, 8.761], [4.716, 8.161, 8.678], [10.444, 5.948, 8.338], [6.362, 8.376, 10.506], [8.252, 3.464, 5.265], [8.73, 7.761, 7.798], [3.595, 3.486, 6.494]], "Si": [[5.439, 2.622, 0.256], [8.125, 10.133, 3.27], [5.832, 9.06, 4.436], [7.715, 9.229, 0.351], [0.557, 1.535, 9.42], [7.937, 1.113, 8.879], [9.433, 9.089, 8.483], [0.367, 0.622, 6.581], [1.005, 7.176, 8.352], [9.687, 5.481, 2.586], [10.052, 8.331, 1.846], [2.498, 3.152, 0.326], [8.969, 6.11, 7.645], [5.694, 0.164, 1.826], [2.261, 6.899, 5.737], [3.961, 6.861, 8.098], [2.907, 4.245, 5.298], [4.986, 6.257, 5.137], [7.922, 5.061, 5.087], [4.615, 8.532, 10.312], [6.741, 0.794, 5.841], [1.4, 9.313, 10.444], [1.036, 3.273, 3.146], [4.47, 5.33, 10.439], [9.15, 2.191, 4.723]], "Sr": [[3.624, 1.02, 6.26], [8.625, 2.566, 1.208], [5.988, 3.784, 7.332], [7.503, 6.11, 0.015], [2.555, 6.693, 2.344], [1.46, 0.201, 2.804], [9.943, 8.201, 5.173]]}}, "run_times": ["a learned potential's quench at 7 K/ps in LAMMPS, 4 melts to a run, 4 runs (396 atoms): 3,442 to 4,117 s each on 4 vCPUs (AMD EPYC).", "a learned potential's quench of 6 small cells in LAMMPS (83 atoms): 273 s on 4 vCPUs (AMD EPYC).", "r²SCAN relaxation, 6 runs (76 to 83 atoms): 41 to 82 s each on 16 vCPUs (AMD EPYC, Intel Xeon).", "r²SCAN single point, 6 runs (76 to 83 atoms): 9 to 15 s each on 16 vCPUs (Intel Xeon).", "HSE06 single point, 6 runs (76 to 83 atoms): 10 to 40 s each on 16 vCPUs (AMD EPYC, Intel Xeon)."]}